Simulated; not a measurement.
{"series": "Wet etching by water, helped by H₃PO₄, with 3 further water molecules: Si(SiH₃)–H, with H or F on the centre", "what_changes": "the number of F groups on the centre", "about": "These values are gathered from the members' own records, and the series may have further members that aren't given here. A pair of members is compared in the methods that have both. The methods disagree on it if two put it in opposite orders, each by more than any stated margin, and it's otherwise too close to tell if one is within that margin. Signs are counted likewise. A percentage is null where the mean size is within the margin. Agreement between methods doesn't show that they're right.", "quantities": [{"quantity": "the free-energy barrier at 25 °C, in kJ/mol, as the largest rise from the separate reactants, their complex or an intermediate", "methods_and_checks": ["Each cluster is a free molecule, whose name gives the bond that breaks after a dash, or as atoms 1 and 2 of its SMILES, and one step's rate isn't a film's etch rate. The functionals' values are def2-TZVPD single points by PySCF 2.15.1, in SMD water unless another continuum is named, on B3LYP-D4's structures, which a learned potential proposed, and with B3LYP-D4's vibrations. Any CCSD(T) is Psi4 1.11's DLPNO, with MP2's correction to the basis limit and ωB97M-V's solvation. The separate reactants are the cluster alone, and the etchant with its waters, each at 1 mol/L but for water, which is pure. Every method's barrier is along the path whose top is the lowest found by ωB97M-V, though it may start from a minimum beside that path, and every method's highest free energy is on that same path, which needn't be the lowest by the other methods. These calculations missed their check against measurements. ωB97M-V's barriers are 13 kJ/mol (17%) off on average for molecules in water, and order 49 of 53 clearly different pairs rightly, but its differences are about as far off as the measured ones are large. Against films' etch rates it's 27 kJ/mol (30%) off for Si, Ge and their compounds, and 44 (54%) too low for metals' oxides. It orders only 24 of 35 clear pairs of films rightly, and wrongly makes nitride faster than silica in dilute HF, and Ge slower than Si in H₂O₂.", "Water's own path also runs in such a bath, so a barrier above water's doesn't mean that this etchant slows the step."], "members": [{"member": "SiH₂(SiH₃)–H", "note": "Direct.", "ωB97M-V": 136.0, "PBE0-D3(BJ)": 126.3, "r²SCAN-D4": 118.7, "LC-ωPBE-D3(BJ)": 132.2, "ωB97M-V in C-PCM": 146.8}, {"member": "Si(SiH₃)F₂–H", "note": "Associative.", "ωB97M-V": 72.0, "PBE0-D3(BJ)": 58.0, "r²SCAN-D4": 45.4, "LC-ωPBE-D3(BJ)": 69.3, "ωB97M-V in C-PCM": 71.8}], "agreement": {"margin": 4.0, "all methods": {"on_each_member's_sign": {"agree": 2, "disagree": 0}, "on_each_pair's_order": {"agree": 1, "disagree": 0}}, "PBE0-D3(BJ) against ωB97M-V": {"on_each_member's_sign": {"agree": 2, "disagree": 0}, "on_each_pair's_order": {"agree": 1, "disagree": 0}, "mean_difference": -11.9, "mean_absolute_difference_as_percent_of_the_mean_size": 11.4, "mean_absolute_difference_in_changes_between_members_as_percent_of_their_mean_size": 6.7}, "r²SCAN-D4 against ωB97M-V": {"on_each_member's_sign": {"agree": 2, "disagree": 0}, "on_each_pair's_order": {"agree": 1, "disagree": 0}, "mean_difference": -21.9, "mean_absolute_difference_as_percent_of_the_mean_size": 21.1, "mean_absolute_difference_in_changes_between_members_as_percent_of_their_mean_size": 14.5}, "LC-ωPBE-D3(BJ) against ωB97M-V": {"on_each_member's_sign": {"agree": 2, "disagree": 0}, "on_each_pair's_order": {"agree": 1, "disagree": 0}, "mean_difference": -3.25, "mean_absolute_difference_as_percent_of_the_mean_size": 3.1, "mean_absolute_difference_in_changes_between_members_as_percent_of_their_mean_size": 1.7}, "ωB97M-V in C-PCM against ωB97M-V": {"on_each_member's_sign": {"agree": 2, "disagree": 0}, "on_each_pair's_order": {"agree": 1, "disagree": 0}, "mean_difference": 5.3, "mean_absolute_difference_as_percent_of_the_mean_size": 5.3, "mean_absolute_difference_in_changes_between_members_as_percent_of_their_mean_size": 17.2}}}, {"quantity": "the path's highest free energy above the separate reactants at 25 °C, in kJ/mol", "methods_and_checks": ["Each cluster is a free molecule, whose name gives the bond that breaks after a dash, or as atoms 1 and 2 of its SMILES, and one step's rate isn't a film's etch rate. The functionals' values are def2-TZVPD single points by PySCF 2.15.1, in SMD water unless another continuum is named, on B3LYP-D4's structures, which a learned potential proposed, and with B3LYP-D4's vibrations. Any CCSD(T) is Psi4 1.11's DLPNO, with MP2's correction to the basis limit and ωB97M-V's solvation. The separate reactants are the cluster alone, and the etchant with its waters, each at 1 mol/L but for water, which is pure. Every method's barrier is along the path whose top is the lowest found by ωB97M-V, though it may start from a minimum beside that path, and every method's highest free energy is on that same path, which needn't be the lowest by the other methods. These calculations missed their check against measurements. ωB97M-V's barriers are 13 kJ/mol (17%) off on average for molecules in water, and order 49 of 53 clearly different pairs rightly, but its differences are about as far off as the measured ones are large. Against films' etch rates it's 27 kJ/mol (30%) off for Si, Ge and their compounds, and 44 (54%) too low for metals' oxides. It orders only 24 of 35 clear pairs of films rightly, and wrongly makes nitride faster than silica in dilute HF, and Ge slower than Si in H₂O₂.", "Water's own path also runs in such a bath, so a barrier above water's doesn't mean that this etchant slows the step."], "members": [{"member": "SiH₂(SiH₃)–H", "ωB97M-V": 136.0, "PBE0-D3(BJ)": 126.3, "r²SCAN-D4": 118.7, "LC-ωPBE-D3(BJ)": 132.2, "ωB97M-V in C-PCM": 146.8}, {"member": "Si(SiH₃)F₂–H", "ωB97M-V": 72.0, "PBE0-D3(BJ)": 58.0, "r²SCAN-D4": 45.4, "LC-ωPBE-D3(BJ)": 69.3, "ωB97M-V in C-PCM": 71.8}], "agreement": {"margin": 4.0, "all methods": {"on_each_member's_sign": {"agree": 2, "disagree": 0}, "on_each_pair's_order": {"agree": 1, "disagree": 0}}, "PBE0-D3(BJ) against ωB97M-V": {"on_each_member's_sign": {"agree": 2, "disagree": 0}, "on_each_pair's_order": {"agree": 1, "disagree": 0}, "mean_difference": -11.9, "mean_absolute_difference_as_percent_of_the_mean_size": 11.4, "mean_absolute_difference_in_changes_between_members_as_percent_of_their_mean_size": 6.7}, "r²SCAN-D4 against ωB97M-V": {"on_each_member's_sign": {"agree": 2, "disagree": 0}, "on_each_pair's_order": {"agree": 1, "disagree": 0}, "mean_difference": -21.9, "mean_absolute_difference_as_percent_of_the_mean_size": 21.1, "mean_absolute_difference_in_changes_between_members_as_percent_of_their_mean_size": 14.5}, "LC-ωPBE-D3(BJ) against ωB97M-V": {"on_each_member's_sign": {"agree": 2, "disagree": 0}, "on_each_pair's_order": {"agree": 1, "disagree": 0}, "mean_difference": -3.25, "mean_absolute_difference_as_percent_of_the_mean_size": 3.1, "mean_absolute_difference_in_changes_between_members_as_percent_of_their_mean_size": 1.7}, "ωB97M-V in C-PCM against ωB97M-V": {"on_each_member's_sign": {"agree": 2, "disagree": 0}, "on_each_pair's_order": {"agree": 1, "disagree": 0}, "mean_difference": 5.3, "mean_absolute_difference_as_percent_of_the_mean_size": 5.3, "mean_absolute_difference_in_changes_between_members_as_percent_of_their_mean_size": 17.2}}}]}